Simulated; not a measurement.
{"material": "F-43m HfPdSn(110) on P4₂/mnm MgF₂(100)", "family": "junctions of semiconductors and insulators", "design": {"substrate": "MgF2", "film": "HfPdSn", "fit": 1}, "method": "One abrupt interface between two stoichiometric slabs in vacuum, at 0 K, with the film strained to the substrate. Indices are on the axes of each space group's standard setting. Each crystal was relaxed beforehand in r²SCAN+rVV10 in VASP. The learned potential PET-MAD ranked its faces and endings, and with D3 chose the arrangement, and but for magnetic metals and some other magnets set the film's thinning and inner displacements and each slab's far face, which DFT holds as they are. r²SCAN+rVV10 in our DFT code (PAW, 480 eV, dipole correction) relaxed up to 6 Å on each side of the interface, and the same atoms of each slab alone, for up to three pairs of endings. The values are those of the pair with the highest work of separation less the cost of its two cuts, which is the potential's less what the bare slabs gain in DFT. Band edges are those of the unstrained bulk crystals in HSE06, plus any spin–orbit shift from r²SCAN in VASP, lined up by the atoms' potentials in each slab's middle, and followed to the interface along any field there.", "check_against_measurements": {"summary": "The valence offsets were compared with published measurements on 103 pairs, whatever face was measured, and the conduction offsets on 40, many of them derived from measured gaps. They were 0.91 and 0.93 eV off (root mean square). Half of the valence offsets were within 0.38 eV, but 19 missed by over 1 eV, and the worst by 3.9 eV. Sorted afterwards, those with a face that is said to be made neutral by a partly filled plane, or with a warning of a field, did no better than predicting no change, and those with a gap of over 6 eV were about 1.2 eV off. The work and the dipole are unchecked. About a fifth of the library was added after this comparison: most of its magnets, ordered alloys and semimetals, every crystal of over 24 atoms, and those with Pr, Nd or a noble gas.", "properties": {"valence offset": {"bar": "missed, with a mean error in a change of 0.92 eV, against a bar of 0.35 and 1.76 for predicting no change", "least_change_taken_as_resolved": "0.95 eV"}, "conduction offset": {"bar": "missed, with a mean error in a change of 0.70 eV, against a bar of 0.35 and 1.42 for predicting no change", "least_change_taken_as_resolved": "0.95 eV"}}}, "known_limit": "Our DFT code often warns that a k-mesh, which is shifted off Γ, lacks the crystal's symmetry. For 107 bulk crystals with that warning, the HSE06 gaps were within 0.1 eV of VASP's. Its effect on the slabs is untested.", "warnings": ["Nothing tests how far the two crystals would react in time, or whether this interface could be grown. Other faces, endings or oxygen contents can give very different values."], "caution": "Some of these results are doubtful; see the notes after them.", "substrate": {"formula": "MgF2", "space_group": "P4_2/mnm", "lattice_lengths_A": [4.586, 4.586, 3.027], "face": "(100)", "cells_in_the_ending": 1, "outer_planes_before_relaxing": "F, Mg at 0.9 Å, F at 1.8 Å, F at 2.3 Å", "on_the_relaxed_bare_face": "each element's outermost atom lies at a depth of 0.0 Å for F and 1.0 Å for Mg", "hse06_gap_eV": 9.63, "r2scan_rvv10_gap_without_spin_orbit_coupling_eV": 8.14, "spin_orbit_coupling_included": false, "bare_ionisation_energy_eV": 11.62, "bare_electron_affinity_eV": 1.98}, "film": {"formula": "HfPdSn", "space_group": "F-43m", "lattice_lengths_A": [6.301, 6.301, 6.301], "face": "(110)", "cells_in_the_ending": 1, "outer_planes_before_relaxing": "HfPdSn, HfPdSn at 2.2 Å", "on_the_relaxed_bare_face": "each element's outermost atom lies at a depth of 0.0 Å for Sn, 0.3 Å for Pd and 0.4 Å for Hf", "note": "The lattice lengths are the unstrained crystal's, and the bare levels the strained film's.", "hse06_gap_eV": 0.58, "r2scan_rvv10_gap_without_spin_orbit_coupling_eV": 0.48, "spin_orbit_coupling_included": true, "bare_ionisation_energy_eV": 4.77, "bare_electron_affinity_eV": 4.19}, "fit": "1 cell of HfPdSn(110) on 2 of MgF₂(100), with [1-10] along [010], in 27.8 Å² and 78 atoms; the film is strained by +2.9% and −3.9% in the plane and +1.0% along its normal", "values": {"valence_offset_eV": 6.75, "conduction_offset_eV": -2.3, "work_of_separation_J_per_m2": 0.61, "shortest_distance_across_A": 2.13, "interface_dipole_eV": -0.1, "alignment": "straddling (type I), with the lower conduction edge in HfPdSn and the higher valence edge in HfPdSn"}, "standard_errors": {}, "definitions": {"valence_offset_eV": "The film's valence edge less the substrate's.", "conduction_offset_eV": "The film's conduction edge less the substrate's.", "work_of_separation_J_per_m2": "The energy to part the interface into two relaxed slabs, with the film still strained.", "shortest_distance_across_A": "The shortest distance between an atom of the substrate and one of the film.", "interface_dipole_eV": "How far joining raises the film's levels against the substrate's, from where a common vacuum level puts them."}, "search": ["the learned potential PET-MAD, with D3's dispersion, relaxed 32 placings, and has a work of separation of 0.77 J/m² for this one", "MgF₂ ends, before relaxing and in one cell of its face, in F, Mg at 0.9 Å, F at 1.8 Å, F at 2.3 Å", "HfPdSn ends, before relaxing and in one cell of its face, in HfPdSn, HfPdSn at 2.2 Å"], "other_endings": [], "bonding": "shortest distance across 2.13 Å (Hf–F, the film's atom first); contacts within 1.17 times their covalent radii and 0.7 Å of both atoms' shortest: Hf–F 3.6 per nm² at 2.13 Å, Pd–Mg 3.6 per nm² at 3.11 Å", "structure": {"cell_A": [[0.0, 4.586, 0.0], [-6.053, 0.0, 0.0], [0.0, 0.0, 53.76]], "symbols": "F Mg F F Mg F F Mg F F Mg F F Mg F F Mg F F Mg F F Mg F F Mg F F Mg F F Mg F F Mg F F Mg F F Mg F F Mg F F Mg F Hf Pd Sn Hf Pd Sn Hf Pd Sn Hf Pd Sn Hf Pd Sn Hf Pd Sn Hf Pd Sn Hf Pd Sn Hf Pd Sn Hf Pd Sn", "substrate_atoms": 48, "positions_from_the_learned_potential_A": [[-3.03, 1.64, 6.56], [-1.51, 2.24, 7.54], [-3.03, 3.31, 8.39], [-1.51, 0.95, 9.0], [-3.03, 0.0, 9.88], [-1.51, 3.66, 10.77], [-3.03, 1.37, 11.29], [-1.51, 2.29, 12.19], [-3.03, 3.2, 13.09], [-1.51, 0.9, 13.58], [-3.03, 0.0, 14.48], [-1.51, 3.68, 15.39], [-3.03, 1.39, 15.87], [-1.51, 2.29, 16.77], [-3.03, 3.2, 17.68], [-1.51, 0.9, 18.16], [-3.03, 0.0, 19.07], [-1.52, 3.64, 19.95], [-3.03, 1.33, 20.55], [-1.53, 2.29, 21.35], [-2.96, 3.31, 22.28], [-1.52, 1.03, 23.01], [-3.05, 0.03, 23.86], [-1.32, 3.56, 24.6], [-0.0, 1.64, 6.56], [-4.54, 2.24, 7.54], [-0.0, 3.31, 8.39], [-4.54, 0.95, 9.0], [-0.0, 0.0, 9.88], [-4.54, 3.66, 10.77], [-6.05, 1.37, 11.29], [-4.54, 2.29, 12.19], [0.0, 3.2, 13.09], [-4.54, 0.9, 13.58], [0.0, 0.0, 14.48], [-4.54, 3.68, 15.39], [0.0, 1.39, 15.87], [-4.54, 2.29, 16.77], [0.0, 3.2, 17.68], [-4.54, 0.9, 18.16], [0.0, 0.0, 19.07], [-4.53, 3.65, 19.97], [-6.05, 1.3, 20.58], [-4.51, 2.33, 21.39], [-0.04, 3.27, 22.13], [-4.53, 1.09, 22.94], [-6.03, 4.56, 23.5], [-4.62, 3.57, 24.26], [-4.56, 0.91, 46.85], [-6.04, 3.21, 46.93], [-1.57, 0.91, 47.2], [-1.46, 3.2, 44.8], [-2.98, 0.9, 44.72], [-4.47, 3.2, 44.75], [-4.5, 0.9, 42.5], [-6.01, 3.2, 42.5], [-1.46, 0.9, 42.5], [-1.47, 3.2, 40.25], [-2.98, 0.9, 40.25], [-4.48, 3.2, 40.25], [-4.5, 0.9, 38.0], [-6.01, 3.2, 38.0], [-1.46, 0.9, 38.0], [-1.47, 3.2, 35.75], [-2.98, 0.9, 35.75], [-4.48, 3.2, 35.74], [-4.5, 0.9, 33.5], [-6.01, 3.2, 33.5], [-1.46, 0.9, 33.49], [-1.48, 3.2, 31.26], [-2.98, 0.9, 31.25], [-4.48, 3.2, 31.26], [-4.5, 0.91, 29.0], [-6.03, 3.2, 29.04], [-1.45, 0.91, 28.99], [-1.51, 3.22, 26.69], [-2.95, 0.93, 26.79], [-4.48, 3.2, 26.79]], "relaxed_positions_A": [[-3.03, 1.64, 6.56], [-1.51, 2.24, 7.54], [-3.03, 3.31, 8.39], [-1.51, 0.95, 9.0], [-3.03, 0.0, 9.88], [-1.51, 3.66, 10.77], [-3.03, 1.37, 11.29], [-1.51, 2.29, 12.19], [-3.03, 3.2, 13.09], [-1.51, 0.9, 13.58], [-3.03, 0.0, 14.48], [-1.51, 3.68, 15.39], [-3.03, 1.39, 15.87], [-1.51, 2.29, 16.77], [-3.03, 3.2, 17.68], [-1.51, 0.9, 18.16], [-3.03, 0.0, 19.07], [-1.52, 3.64, 19.93], [-3.02, 1.35, 20.52], [-1.51, 2.28, 21.37], [-2.95, 3.31, 22.24], [-1.5, 1.0, 22.95], [-3.02, -0.0, 23.82], [-1.35, 3.58, 24.61], [-0.0, 1.64, 6.56], [-4.54, 2.24, 7.54], [-0.0, 3.31, 8.39], [-4.54, 0.95, 9.0], [-0.0, 0.0, 9.88], [-4.54, 3.66, 10.77], [-6.05, 1.37, 11.29], [-4.54, 2.29, 12.19], [0.0, 3.2, 13.09], [-4.54, 0.9, 13.58], [0.0, 0.0, 14.48], [-4.54, 3.68, 15.39], [0.0, 1.39, 15.87], [-4.54, 2.29, 16.77], [0.0, 3.2, 17.68], [-4.54, 0.9, 18.16], [0.0, 0.0, 19.07], [-4.53, 3.65, 19.95], [-6.03, 1.33, 20.53], [-4.51, 2.34, 21.42], [-0.03, 3.29, 22.13], [-4.51, 1.05, 22.89], [-6.01, 4.56, 23.57], [-4.58, 3.54, 24.25], [-4.69, 0.93, 46.86], [-6.18, 3.23, 46.93], [-1.71, 0.93, 47.2], [-1.6, 3.22, 44.8], [-3.11, 0.92, 44.72], [-4.61, 3.22, 44.75], [-4.63, 0.92, 42.5], [-6.14, 3.22, 42.5], [-1.59, 0.92, 42.5], [-1.61, 3.22, 40.25], [-3.11, 0.92, 40.25], [-4.62, 3.22, 40.25], [-4.63, 0.92, 38.0], [-6.14, 3.22, 38.0], [-1.59, 0.92, 38.0], [-1.61, 3.22, 35.75], [-3.11, 0.92, 35.75], [-4.62, 3.22, 35.75], [-4.63, 0.92, 33.5], [-6.14, 3.22, 33.5], [-1.59, 0.92, 33.5], [-1.61, 3.22, 31.25], [-3.11, 0.92, 31.25], [-4.61, 3.22, 31.26], [-4.62, 0.92, 28.99], [-6.16, 3.22, 29.03], [-1.57, 0.93, 29.01], [-1.59, 3.24, 26.7], [-3.02, 0.95, 26.78], [-4.5, 3.22, 26.88]], "largest_force_eV_per_A": 0.071}, "notes_on_the_results": {"warnings": ["The joined cell has next to no gap in r²SCAN, so the offsets depend on how the states there are filled."]}, "run_times": ["structure search with the learned potential PET-MAD and D3 (78 atoms): 131 s on 16 vCPUs (AMD EPYC).", "r²SCAN+rVV10 potentials and edges of a bulk crystal in our DFT code, 2 runs (3 to 6 atoms): 3 to 12 s each on 16 vCPUs (AMD EPYC, Intel Xeon).", "HSE06 band edges of a bulk crystal in our DFT code, 2 runs (3 to 6 atoms): 5 to 8 s each on 16 vCPUs (AMD EPYC, Intel Xeon).", "r²SCAN+rVV10 relaxation of a slab in our DFT code, 3 runs (30 to 78 atoms): 44 to 734 s each on 16 vCPUs (Intel Xeon).", "r²SCAN+rVV10 single point of a slab in our DFT code, 3 runs (30 to 78 atoms): 21 to 176 s each on 16 vCPUs (AMD EPYC, Intel Xeon)."]}